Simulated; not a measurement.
{"series": "Thermal ALD on Ir(211) from Ir(acac)(CO)2", "what_changes": "the co-reactant", "about": "These values are gathered from the members' own records, and the series may have further members that aren't given here. A pair of members is compared in the methods that have both. The methods disagree on it if two put it in opposite orders, each by more than any stated margin, and it's otherwise too close to tell if one is within that margin. Signs are counted likewise. A percentage is null where the mean size is within the margin. Agreement between methods doesn't show that they're right.", "quantities": [{"quantity": "the lowest temperature at which the film grows, limited or not, in K", "methods_and_checks": ["Our own mean-field simulations of thermal ALD on one face of the film, every 25 °C from 50 to 650 °C, with rate constants from plane-wave DFT: rev-vdW-DF2's structures and vibrations, and each functional's single points. Doses are 10 Pa of the precursor for 2 s and 100 Pa of each co-reactant for 10 s. optB88-vdW is close kin to rev-vdW-DF2, and RPBE has no dispersion, which can give a molecule a false barrier to landing. The model has only the film's own surface and buries free carbon only where a quantity says so, so it can miss the decomposition that ends a real window. It assumes that by-products never return, so that an uphill cycle can run, that a dose of Si or B limits itself, and that just one layer of a compound film can react in a cycle, and mixes freely. It also assumes that H and a co-reactant's own species don't crowd the precursor's, though in DFT's layers they do. Many windows rest on that, so a note gives rev-vdW-DF2's value with shared crowding where it differs. Each cycle has its own list of steps, whose choice can change a carbon-bearing precursor's growth hundreds of times, and decide whether there is any. A full layer can jam, since a step's products need their whole size in it, which can give a false lack of growth. Growth can be very sensitive to those sizes: making one residue 7% smaller cut one cycle's a hundredfold, and giving fragments that differ only in H their own sizes, in place of one, moved some onsets by over 200 K, in several functionals alike. Growth counts as the film's where it's near its composition, the precursor doesn't go on depositing with its residues, and no one foreign solid stays favoured, with over one atom a nm² of its foreign elements on the face, through all the doses (in unlimited growth, the precursor's) of the last cycle, or of most of the last ones where they swing. One usually is after some dose, so a real film may be impure. Growth doesn't count as self-limited where a longer dose of the precursor, or of a co-reactant with Al or Zn, was found to raise the deposit steeply, to several layers. All four functionals put every checked deposition from a halide, a carbonyl or RuO4 too far uphill, by about half of its enthalpy's mean size, so a lack of growth, or etching, may be false even where they agree. This model missed our pass mark against published processes (70% of each outcome right, and temperatures within 50 K, better than guessing their median and 75% in order). So did an earlier version, whose cases guided its changes. It ran at its own doses, on flat faces, and is fitted to no case, but wasn't built blind to any. Growth counted, self-limited or not, at any temperature that the paper tried, unless one foreign solid stayed favoured. The figures are rev-vdW-DF2's. Its new cases are too few for a pass. Of 6 processes that grew the metal, it grew it in 3, but all of those are just old cases with one more dose. In 6 that grew an oxide or a nitride, it grew no metal, but nothing else either. For 7 precursors, its temperatures of decomposition were a mean 219 K from the published ones (42% of the absolute temperature; +162 K with its sign), or 120 K (23%; +40 K) if their carbon can become graphite, against 85 K for guessing their median. Many of the published ones are only upper bounds, and one is disputed. On the old cases, which are no test of the changes, it grew the metal in 19 of the 24 that did (RPBE in 4, and rev-vdW-DF2 in 2 if every adsorbate crowds every other), and wrongly in 3 of the 11 that didn't. It was off by 78 K (16%; +58 K) in 18 lowest reported temperatures of growth, against 47 K for guessing, and by 267 K (50%; +255 K) in 8 of decomposition, or 126 K (24%; +37 K) with graphite, against 86 K. Temperatures outside 50 to 650 °C count as those ends, and without graphite 9 of the 15 precursors didn't decompose below 650 °C. Most of the processes that grew the metal burn the ligands of Ru, Rh or Ir, and none confirms the model's growth from a chloride, or of a silicide or an aluminide. The model also missed our pass mark on published processes for Co, Cu, Ni, Pt, W and four nitrides, with no silicide or aluminide among them. They were listed beforehand, but the model was then changed after runs on closely related cycles, and a few weren't calculated. In rev-vdW-DF2 it grew the metal in 13 of 15 that did (7 if every adsorbate crowds every other, and 4 in RPBE), though two of those were only a Cu precursor's own decomposition. The count stayed at 13 until more of nitrogen's steps were added, which made it 14, but that came after these results had been seen, so the gain is no test. It grew the metal in just 2 of 12 more that had been set aside as poorer tests. It grew a conducting nitride in 2 of 10 that did, and only from 450 °C. Of 28 that gave an oxide, another nitride or nothing, it wrongly grew the conductor in 11 (4 with that crowding), and nothing in 14. With O₂ or O₃ as the only co-reactant, all 12 processes of Co, Cu, Ni and W really gave oxides, but it gave the metal in 7. It was off by a mean 122 K (23% of the absolute temperature; +89 K with its sign) in 11 lowest reported temperatures of growth, most of all on the nitrides, against 79 K for guessing their median. In 11 temperatures of decomposition, many only bounds and none on Cu or Ni, it was off by 264 K (51%; +264 K), or 135 K (26%; +84 K) with graphite, against 66 K. Those figures count as 650 °C the 2 that didn't grow below that, and the 7 that didn't decompose (1 with graphite)."], "members": [{"member": "B2H6", "note": "None up to 923 K in rev-vdW-DF2, r²SCAN+rVV10, optB88-vdW and RPBE. The cycles already deposit from 898 K in rev-vdW-DF2 (solid B), 823 K in r²SCAN+rVV10 (solid B) and 498 K in optB88-vdW (solid B), and only the favouring of that solid keeps this from counting. How much of it would form wasn't calculated. In the model all sites are alike, and each fragment and top has the best place that was found, so on this face every site can act as the step's edge, and the terraces have no paths of their own. As the precursor lands, a ligand already lets go of much of its hold on the metal, so its binding includes that, and its first barriers aren't those of the whole molecule. Whether a search finds such a form is partly chance, and can make similar precursors' binding differ by over 2 eV. The precursor's carbon has no sink in the model's main runs, so any that stays shuts the face, and limits the growth by assumption. A lack of deposition by the precursor alone, or a window's upper end, is therefore no sign that it's stable. In the other limit, if its carbon can also become graphite with no barrier, which may be too easy, the precursor alone first goes on depositing at 200 °C in rev-vdW-DF2. Only bare C atoms and chains become graphite, so any other fragments can jam the face, and delay that by over 100 K. Near or below the simulated amounts of B*, DFT's layers rebuild the face or react, so their saturation is unsure, and a real face may go on reacting."}, {"member": "CH3OH", "note": "None up to 923 K in rev-vdW-DF2, r²SCAN+rVV10, optB88-vdW and RPBE. The cycles already deposit from 848 K in rev-vdW-DF2 (solid C), 698 K in r²SCAN+rVV10 (solid C) and 498 K in optB88-vdW (solid C), and only the favouring of that solid keeps this from counting. How much of it would form wasn't calculated. In the model all sites are alike, and each fragment and top has the best place that was found, so on this face every site can act as the step's edge, and the terraces have no paths of their own. As the precursor lands, a ligand already lets go of much of its hold on the metal, so its binding includes that, and its first barriers aren't those of the whole molecule. Whether a search finds such a form is partly chance, and can make similar precursors' binding differ by over 2 eV. The precursor's carbon has no sink in the model's main runs, so any that stays shuts the face, and limits the growth by assumption. A lack of deposition by the precursor alone, or a window's upper end, is therefore no sign that it's stable. In the other limit, if its carbon can also become graphite with no barrier, which may be too easy, the precursor alone first goes on depositing at 200 °C in rev-vdW-DF2. Only bare C atoms and chains become graphite, so any other fragments can jam the face, and delay that by over 100 K."}, {"member": "H2", "note": "With shared crowding, 498 K. The cycles already deposit from 423 K in rev-vdW-DF2 (solid C), 448 K in r²SCAN+rVV10 (solid C) and 448 K in optB88-vdW (solid C), and only the favouring of that solid keeps this from counting. How much of it would form wasn't calculated. At 300 °C rev-vdW-DF2 favours solid C after Ir(acac)(CO)2, by 1.12 eV an atom. The model keeps such atoms on top, for another dose to remove, so a real film may be less pure, or that solid. In the model all sites are alike, and each fragment and top has the best place that was found, so on this face every site can act as the step's edge, and the terraces have no paths of their own. As the precursor lands, a ligand already lets go of much of its hold on the metal, so its binding includes that, and its first barriers aren't those of the whole molecule. Whether a search finds such a form is partly chance, and can make similar precursors' binding differ by over 2 eV. The precursor's carbon has no sink in the model's main runs, so any that stays shuts the face, and limits the growth by assumption. A lack of deposition by the precursor alone, or a window's upper end, is therefore no sign that it's stable. In the other limit, if its carbon can also become graphite with no barrier, which may be too easy, the precursor alone first goes on depositing at 200 °C in rev-vdW-DF2. Only bare C atoms and chains become graphite, so any other fragments can jam the face, and delay that by over 100 K.", "rev-vdW-DF2": 473.0, "r²SCAN+rVV10": 473.0, "optB88-vdW": 498.0, "RPBE": 373.0}, {"member": "H2O", "note": "With shared crowding, none. The cycles already deposit from 448 K in rev-vdW-DF2 (solid C), 473 K in r²SCAN+rVV10 (solid C), 473 K in optB88-vdW (solid C) and 473 K in RPBE (solid C), and only the favouring of that solid keeps this from counting. How much of it would form wasn't calculated. At 300 °C rev-vdW-DF2 favours solid C after Ir(acac)(CO)2, by 1.12 eV an atom. The model keeps such atoms on top, for another dose to remove, so a real film may be less pure, or that solid. In the model all sites are alike, and each fragment and top has the best place that was found, so on this face every site can act as the step's edge, and the terraces have no paths of their own. As the precursor lands, a ligand already lets go of much of its hold on the metal, so its binding includes that, and its first barriers aren't those of the whole molecule. Whether a search finds such a form is partly chance, and can make similar precursors' binding differ by over 2 eV. The precursor's carbon has no sink in the model's main runs, so any that stays shuts the face, and limits the growth by assumption. A lack of deposition by the precursor alone, or a window's upper end, is therefore no sign that it's stable. In the other limit, if its carbon can also become graphite with no barrier, which may be too easy, the precursor alone first goes on depositing at 200 °C in rev-vdW-DF2. Only bare C atoms and chains become graphite, so any other fragments can jam the face, and delay that by over 100 K.", "rev-vdW-DF2": 473.0, "r²SCAN+rVV10": 523.0, "optB88-vdW": 498.0, "RPBE": 573.0}, {"member": "HCOOH", "note": "None up to 923 K in optB88-vdW and RPBE. With shared crowding, 673 K. The cycles already deposit from 498 K in rev-vdW-DF2 (solid C), 548 K in r²SCAN+rVV10 (solid C), 473 K in optB88-vdW (solid C) and 698 K in RPBE (solid C), and only the favouring of that solid keeps this from counting. How much of it would form wasn't calculated. At 375 °C rev-vdW-DF2 favours solid C after Ir(acac)(CO)2, by 1.12 eV an atom. The model keeps such atoms on top, for another dose to remove, so a real film may be less pure, or that solid. In the model all sites are alike, and each fragment and top has the best place that was found, so on this face every site can act as the step's edge, and the terraces have no paths of their own. As the precursor lands, a ligand already lets go of much of its hold on the metal, so its binding includes that, and its first barriers aren't those of the whole molecule. Whether a search finds such a form is partly chance, and can make similar precursors' binding differ by over 2 eV. The precursor's carbon has no sink in the model's main runs, so any that stays shuts the face, and limits the growth by assumption. A lack of deposition by the precursor alone, or a window's upper end, is therefore no sign that it's stable. In the other limit, if its carbon can also become graphite with no barrier, which may be too easy, the precursor alone first goes on depositing at 200 °C in rev-vdW-DF2. Only bare C atoms and chains become graphite, so any other fragments can jam the face, and delay that by over 100 K.", "rev-vdW-DF2": 598.0, "r²SCAN+rVV10": 623.0}, {"member": "N2H4", "note": "None up to 923 K in optB88-vdW. With shared crowding, 573 K. The cycles already deposit from 448 K in rev-vdW-DF2 (solid C), 498 K in r²SCAN+rVV10 (solid C), 473 K in optB88-vdW (solid C) and 473 K in RPBE (solid C), and only the favouring of that solid keeps this from counting. How much of it would form wasn't calculated. At 375 °C rev-vdW-DF2 favours solid C after Ir(acac)(CO)2, by 1.12 eV an atom. The model keeps such atoms on top, for another dose to remove, so a real film may be less pure, or that solid. In the model all sites are alike, and each fragment and top has the best place that was found, so on this face every site can act as the step's edge, and the terraces have no paths of their own. As the precursor lands, a ligand already lets go of much of its hold on the metal, so its binding includes that, and its first barriers aren't those of the whole molecule. Whether a search finds such a form is partly chance, and can make similar precursors' binding differ by over 2 eV. The precursor's carbon has no sink in the model's main runs, so any that stays shuts the face, and limits the growth by assumption. A lack of deposition by the precursor alone, or a window's upper end, is therefore no sign that it's stable. In the other limit, if its carbon can also become graphite with no barrier, which may be too easy, the precursor alone first goes on depositing at 200 °C in rev-vdW-DF2. Only bare C atoms and chains become graphite, so any other fragments can jam the face, and delay that by over 100 K.", "rev-vdW-DF2": 598.0, "r²SCAN+rVV10": 648.0, "RPBE": 523.0}, {"member": "NH3", "note": "With shared crowding, 723 K. The cycles already deposit from 498 K in rev-vdW-DF2 (solid C), 523 K in r²SCAN+rVV10 (solid C), 473 K in optB88-vdW (solid C) and 498 K in RPBE (solid C), and only the favouring of that solid keeps this from counting. How much of it would form wasn't calculated. At 350 °C rev-vdW-DF2 favours solid C after Ir(acac)(CO)2, by 1.11 eV an atom. The model keeps such atoms on top, for another dose to remove, so a real film may be less pure, or that solid. In the model all sites are alike, and each fragment and top has the best place that was found, so on this face every site can act as the step's edge, and the terraces have no paths of their own. As the precursor lands, a ligand already lets go of much of its hold on the metal, so its binding includes that, and its first barriers aren't those of the whole molecule. Whether a search finds such a form is partly chance, and can make similar precursors' binding differ by over 2 eV. The precursor's carbon has no sink in the model's main runs, so any that stays shuts the face, and limits the growth by assumption. A lack of deposition by the precursor alone, or a window's upper end, is therefore no sign that it's stable. In the other limit, if its carbon can also become graphite with no barrier, which may be too easy, the precursor alone first goes on depositing at 200 °C in rev-vdW-DF2. Only bare C atoms and chains become graphite, so any other fragments can jam the face, and delay that by over 100 K.", "rev-vdW-DF2": 548.0, "r²SCAN+rVV10": 573.0, "optB88-vdW": 548.0, "RPBE": 598.0}, {"member": "O2", "note": "None up to 923 K in RPBE. With shared crowding, 623 K. The cycles already deposit from 473 K in r²SCAN+rVV10 (solid C) and 498 K in optB88-vdW (solid IrO2), and only the favouring of that solid keeps this from counting. How much of it would form wasn't calculated. At 300 °C rev-vdW-DF2 favours solid C after Ir(acac)(CO)2, by 1.11 eV an atom; and IrO2 after O2, by 0.42 eV an atom. The model keeps such atoms on top, for another dose to remove, so a real film may be less pure, or that solid. In the model all sites are alike, and each fragment and top has the best place that was found, so on this face every site can act as the step's edge, and the terraces have no paths of their own. As the precursor lands, a ligand already lets go of much of its hold on the metal, so its binding includes that, and its first barriers aren't those of the whole molecule. Whether a search finds such a form is partly chance, and can make similar precursors' binding differ by over 2 eV. The precursor's carbon has no sink in the model's main runs, so any that stays shuts the face, and limits the growth by assumption. A lack of deposition by the precursor alone, or a window's upper end, is therefore no sign that it's stable. In the other limit, if its carbon can also become graphite with no barrier, which may be too easy, the precursor alone first goes on depositing at 200 °C in rev-vdW-DF2. Only bare C atoms and chains become graphite, so any other fragments can jam the face, and delay that by over 100 K. IrO2 or IrO3 leaves as fast as its vapour pressure in the model allows at 325 to 650 °C in rev-vdW-DF2; 500 to 650 °C in r²SCAN+rVV10; 325 to 650 °C in optB88-vdW. That rate is an upper bound, and the pressure can be several powers of ten off, so any etching, onset or end of growth there is unsure. Up to 400 °C the film is etched as IrO3 in only some functionals (400 °C in rev-vdW-DF2; 100 to 400 °C in RPBE), so that may be their error. At 100 °C that gas's vapour pressure is about 1e-16 Pa in rev-vdW-DF2, 1e-25 Pa in r²SCAN+rVV10, 1e-17 Pa in optB88-vdW and 1e3 Pa in RPBE. It's crowded by its footprint, a rough rule on which the growth can depend strongly.", "rev-vdW-DF2": 473.0, "r²SCAN+rVV10": 498.0, "optB88-vdW": 523.0}, {"member": "O2 and then H2", "note": "With shared crowding, 498 K. At 275 °C rev-vdW-DF2 favours solid C after Ir(acac)(CO)2, by 1.14 eV an atom; and IrO2 after O2, by 0.44 eV an atom. The model keeps such atoms on top, for another dose to remove, so a real film may be less pure, or that solid. In the model all sites are alike, and each fragment and top has the best place that was found, so on this face every site can act as the step's edge, and the terraces have no paths of their own. As the precursor lands, a ligand already lets go of much of its hold on the metal, so its binding includes that, and its first barriers aren't those of the whole molecule. Whether a search finds such a form is partly chance, and can make similar precursors' binding differ by over 2 eV. The precursor's carbon has no sink in the model's main runs, so any that stays shuts the face, and limits the growth by assumption. A lack of deposition by the precursor alone, or a window's upper end, is therefore no sign that it's stable. In the other limit, if its carbon can also become graphite with no barrier, which may be too easy, the precursor alone first goes on depositing at 200 °C in rev-vdW-DF2. Only bare C atoms and chains become graphite, so any other fragments can jam the face, and delay that by over 100 K. IrO2 or IrO3 leaves as fast as its vapour pressure in the model allows at 325 to 650 °C in rev-vdW-DF2; 500 to 650 °C in r²SCAN+rVV10; 325 to 650 °C in optB88-vdW. That rate is an upper bound, and the pressure can be several powers of ten off, so any etching, onset or end of growth there is unsure. At 100 °C that gas's vapour pressure is about 1e-16 Pa in rev-vdW-DF2, 1e-25 Pa in r²SCAN+rVV10, 1e-17 Pa in optB88-vdW and 1e3 Pa in RPBE.", "rev-vdW-DF2": 423.0, "r²SCAN+rVV10": 398.0, "optB88-vdW": 448.0, "RPBE": 423.0}, {"member": "O3", "note": "None up to 923 K in RPBE. With shared crowding, 648 K. The cycles already deposit from 498 K in optB88-vdW (solid IrO2), and only the favouring of that solid keeps this from counting. How much of it would form wasn't calculated. At 300 °C rev-vdW-DF2 favours solid C after Ir(acac)(CO)2, by 1.11 eV an atom; and IrO2 after O3, by 1.06 eV an atom. The model keeps such atoms on top, for another dose to remove, so a real film may be less pure, or that solid. In the model all sites are alike, and each fragment and top has the best place that was found, so on this face every site can act as the step's edge, and the terraces have no paths of their own. As the precursor lands, a ligand already lets go of much of its hold on the metal, so its binding includes that, and its first barriers aren't those of the whole molecule. Whether a search finds such a form is partly chance, and can make similar precursors' binding differ by over 2 eV. The precursor's carbon has no sink in the model's main runs, so any that stays shuts the face, and limits the growth by assumption. A lack of deposition by the precursor alone, or a window's upper end, is therefore no sign that it's stable. In the other limit, if its carbon can also become graphite with no barrier, which may be too easy, the precursor alone first goes on depositing at 200 °C in rev-vdW-DF2. Only bare C atoms and chains become graphite, so any other fragments can jam the face, and delay that by over 100 K. IrO2 or IrO3 leaves as fast as its vapour pressure in the model allows at 325 and 400 to 650 °C in rev-vdW-DF2; 500 to 650 °C in r²SCAN+rVV10; 325 to 650 °C in optB88-vdW; 75 °C in RPBE. That rate is an upper bound, and the pressure can be several powers of ten off, so any etching, onset or end of growth there is unsure. Up to 400 °C the film is etched as IrO3 in only some functionals (400 °C in rev-vdW-DF2; 50 to 400 °C in RPBE), so that may be their error. At 50 °C that gas's vapour pressure is about 1e-21 Pa in rev-vdW-DF2, 1e-30 Pa in r²SCAN+rVV10, 1e-22 Pa in optB88-vdW and 1e2 Pa in RPBE. In rev-vdW-DF2 at 50 to 100 and 150 to 475 °C the cycles leave over 1.5 units of adsorbed oxide on each nm². It's crowded by its footprint, a rough rule on which the growth can depend strongly.", "rev-vdW-DF2": 473.0, "r²SCAN+rVV10": 473.0, "optB88-vdW": 523.0}, {"member": "O3 and then H2", "note": "None up to 923 K in RPBE. With shared crowding, 448 K. At 275 °C rev-vdW-DF2 favours solid C after Ir(acac)(CO)2, by 1.14 eV an atom; and IrO2 after O3, by 1.11 eV an atom. The model keeps such atoms on top, for another dose to remove, so a real film may be less pure, or that solid. In the model all sites are alike, and each fragment and top has the best place that was found, so on this face every site can act as the step's edge, and the terraces have no paths of their own. As the precursor lands, a ligand already lets go of much of its hold on the metal, so its binding includes that, and its first barriers aren't those of the whole molecule. Whether a search finds such a form is partly chance, and can make similar precursors' binding differ by over 2 eV. The precursor's carbon has no sink in the model's main runs, so any that stays shuts the face, and limits the growth by assumption. A lack of deposition by the precursor alone, or a window's upper end, is therefore no sign that it's stable. In the other limit, if its carbon can also become graphite with no barrier, which may be too easy, the precursor alone first goes on depositing at 200 °C in rev-vdW-DF2. Only bare C atoms and chains become graphite, so any other fragments can jam the face, and delay that by over 100 K. IrO2 or IrO3 leaves as fast as its vapour pressure in the model allows at 325 and 400 to 650 °C in rev-vdW-DF2; 500 to 650 °C in r²SCAN+rVV10; 325 to 650 °C in optB88-vdW; 75 °C in RPBE. That rate is an upper bound, and the pressure can be several powers of ten off, so any etching, onset or end of growth there is unsure. Up to 400 °C the film is etched as IrO3 in only some functionals (400 °C in rev-vdW-DF2; 50 to 400 °C in RPBE), so that may be their error. At 50 °C that gas's vapour pressure is about 1e-21 Pa in rev-vdW-DF2, 1e-30 Pa in r²SCAN+rVV10, 1e-22 Pa in optB88-vdW and 1e2 Pa in RPBE.", "rev-vdW-DF2": 423.0, "r²SCAN+rVV10": 423.0, "optB88-vdW": 448.0}, {"member": "Si2H6", "note": "None up to 923 K in rev-vdW-DF2, r²SCAN+rVV10, optB88-vdW and RPBE. The cycles already deposit from 898 K in rev-vdW-DF2 (solid SiC), 823 K in r²SCAN+rVV10 (solid SiC) and 498 K in optB88-vdW (solid SiC), and only the favouring of that solid keeps this from counting. How much of it would form wasn't calculated. In the model all sites are alike, and each fragment and top has the best place that was found, so on this face every site can act as the step's edge, and the terraces have no paths of their own. As the precursor lands, a ligand already lets go of much of its hold on the metal, so its binding includes that, and its first barriers aren't those of the whole molecule. Whether a search finds such a form is partly chance, and can make similar precursors' binding differ by over 2 eV. The precursor's carbon has no sink in the model's main runs, so any that stays shuts the face, and limits the growth by assumption. A lack of deposition by the precursor alone, or a window's upper end, is therefore no sign that it's stable. In the other limit, if its carbon can also become graphite with no barrier, which may be too easy, the precursor alone first goes on depositing at 200 °C in rev-vdW-DF2. Only bare C atoms and chains become graphite, so any other fragments can jam the face, and delay that by over 100 K."}, {"member": "SiH4", "note": "None up to 923 K in rev-vdW-DF2, r²SCAN+rVV10, optB88-vdW and RPBE. The cycles already deposit from 898 K in rev-vdW-DF2 (solid SiC), 823 K in r²SCAN+rVV10 (solid SiC) and 498 K in optB88-vdW (solid SiC), and only the favouring of that solid keeps this from counting. How much of it would form wasn't calculated. In the model all sites are alike, and each fragment and top has the best place that was found, so on this face every site can act as the step's edge, and the terraces have no paths of their own. As the precursor lands, a ligand already lets go of much of its hold on the metal, so its binding includes that, and its first barriers aren't those of the whole molecule. Whether a search finds such a form is partly chance, and can make similar precursors' binding differ by over 2 eV. The precursor's carbon has no sink in the model's main runs, so any that stays shuts the face, and limits the growth by assumption. A lack of deposition by the precursor alone, or a window's upper end, is therefore no sign that it's stable. In the other limit, if its carbon can also become graphite with no barrier, which may be too easy, the precursor alone first goes on depositing at 200 °C in rev-vdW-DF2. Only bare C atoms and chains become graphite, so any other fragments can jam the face, and delay that by over 100 K."}], "agreement": {"all methods but RPBE": {"on_each_member's_sign": {"agree": 9, "disagree": 0}, "on_each_pair's_order": {"agree": 26, "disagree": 0, "too_close_to_tell": 10}}, "all methods": {"on_each_member's_sign": {"agree": 9, "disagree": 0}, "on_each_pair's_order": {"agree": 22, "disagree": 3, "too_close_to_tell": 11}}, "r²SCAN+rVV10 against rev-vdW-DF2": {"on_each_member's_sign": {"agree": 9, "disagree": 0}, "on_each_pair's_order": {"agree": 28, "disagree": 0, "too_close_to_tell": 8}, "mean_difference": 16.7, "mean_absolute_difference_as_percent_of_the_mean_size": 4.5, "mean_absolute_difference_in_changes_between_members_as_percent_of_their_mean_size": 38.2}, "optB88-vdW against rev-vdW-DF2": {"on_each_member's_sign": {"agree": 7, "disagree": 0}, "on_each_pair's_order": {"agree": 12, "disagree": 0, "too_close_to_tell": 9}, "mean_difference": 28.6, "mean_absolute_difference_as_percent_of_the_mean_size": 6.1, "mean_absolute_difference_in_changes_between_members_as_percent_of_their_mean_size": 42.1}, "RPBE against rev-vdW-DF2": {"on_each_member's_sign": {"agree": 5, "disagree": 0}, "on_each_pair's_order": {"agree": 5, "disagree": 3, "too_close_to_tell": 2}, "mean_difference": -5.0, "mean_absolute_difference_as_percent_of_the_mean_size": 12.9, "mean_absolute_difference_in_changes_between_members_as_percent_of_their_mean_size": 123.5}}}, {"quantity": "the width of the film's window of self-limited growth up to 400 °C, in K (25 for each temperature in it)", "methods_and_checks": ["Our own mean-field simulations of thermal ALD on one face of the film, every 25 °C from 50 to 650 °C, with rate constants from plane-wave DFT: rev-vdW-DF2's structures and vibrations, and each functional's single points. Doses are 10 Pa of the precursor for 2 s and 100 Pa of each co-reactant for 10 s. optB88-vdW is close kin to rev-vdW-DF2, and RPBE has no dispersion, which can give a molecule a false barrier to landing. The model has only the film's own surface and buries free carbon only where a quantity says so, so it can miss the decomposition that ends a real window. It assumes that by-products never return, so that an uphill cycle can run, that a dose of Si or B limits itself, and that just one layer of a compound film can react in a cycle, and mixes freely. It also assumes that H and a co-reactant's own species don't crowd the precursor's, though in DFT's layers they do. Many windows rest on that, so a note gives rev-vdW-DF2's value with shared crowding where it differs. Each cycle has its own list of steps, whose choice can change a carbon-bearing precursor's growth hundreds of times, and decide whether there is any. A full layer can jam, since a step's products need their whole size in it, which can give a false lack of growth. Growth can be very sensitive to those sizes: making one residue 7% smaller cut one cycle's a hundredfold, and giving fragments that differ only in H their own sizes, in place of one, moved some onsets by over 200 K, in several functionals alike. Growth counts as the film's where it's near its composition, the precursor doesn't go on depositing with its residues, and no one foreign solid stays favoured, with over one atom a nm² of its foreign elements on the face, through all the doses (in unlimited growth, the precursor's) of the last cycle, or of most of the last ones where they swing. One usually is after some dose, so a real film may be impure. Growth doesn't count as self-limited where a longer dose of the precursor, or of a co-reactant with Al or Zn, was found to raise the deposit steeply, to several layers. All four functionals put every checked deposition from a halide, a carbonyl or RuO4 too far uphill, by about half of its enthalpy's mean size, so a lack of growth, or etching, may be false even where they agree. This model missed our pass mark against published processes (70% of each outcome right, and temperatures within 50 K, better than guessing their median and 75% in order). So did an earlier version, whose cases guided its changes. It ran at its own doses, on flat faces, and is fitted to no case, but wasn't built blind to any. Growth counted, self-limited or not, at any temperature that the paper tried, unless one foreign solid stayed favoured. The figures are rev-vdW-DF2's. Its new cases are too few for a pass. Of 6 processes that grew the metal, it grew it in 3, but all of those are just old cases with one more dose. In 6 that grew an oxide or a nitride, it grew no metal, but nothing else either. For 7 precursors, its temperatures of decomposition were a mean 219 K from the published ones (42% of the absolute temperature; +162 K with its sign), or 120 K (23%; +40 K) if their carbon can become graphite, against 85 K for guessing their median. Many of the published ones are only upper bounds, and one is disputed. On the old cases, which are no test of the changes, it grew the metal in 19 of the 24 that did (RPBE in 4, and rev-vdW-DF2 in 2 if every adsorbate crowds every other), and wrongly in 3 of the 11 that didn't. It was off by 78 K (16%; +58 K) in 18 lowest reported temperatures of growth, against 47 K for guessing, and by 267 K (50%; +255 K) in 8 of decomposition, or 126 K (24%; +37 K) with graphite, against 86 K. Temperatures outside 50 to 650 °C count as those ends, and without graphite 9 of the 15 precursors didn't decompose below 650 °C. Most of the processes that grew the metal burn the ligands of Ru, Rh or Ir, and none confirms the model's growth from a chloride, or of a silicide or an aluminide. The model also missed our pass mark on published processes for Co, Cu, Ni, Pt, W and four nitrides, with no silicide or aluminide among them. They were listed beforehand, but the model was then changed after runs on closely related cycles, and a few weren't calculated. In rev-vdW-DF2 it grew the metal in 13 of 15 that did (7 if every adsorbate crowds every other, and 4 in RPBE), though two of those were only a Cu precursor's own decomposition. The count stayed at 13 until more of nitrogen's steps were added, which made it 14, but that came after these results had been seen, so the gain is no test. It grew the metal in just 2 of 12 more that had been set aside as poorer tests. It grew a conducting nitride in 2 of 10 that did, and only from 450 °C. Of 28 that gave an oxide, another nitride or nothing, it wrongly grew the conductor in 11 (4 with that crowding), and nothing in 14. With O₂ or O₃ as the only co-reactant, all 12 processes of Co, Cu, Ni and W really gave oxides, but it gave the metal in 7. It was off by a mean 122 K (23% of the absolute temperature; +89 K with its sign) in 11 lowest reported temperatures of growth, most of all on the nitrides, against 79 K for guessing their median. In 11 temperatures of decomposition, many only bounds and none on Cu or Ni, it was off by 264 K (51%; +264 K), or 135 K (26%; +84 K) with graphite, against 66 K. Those figures count as 650 °C the 2 that didn't grow below that, and the 7 that didn't decompose (1 with graphite)."], "members": [{"member": "B2H6", "note": "In the model all sites are alike, and each fragment and top has the best place that was found, so on this face every site can act as the step's edge, and the terraces have no paths of their own. As the precursor lands, a ligand already lets go of much of its hold on the metal, so its binding includes that, and its first barriers aren't those of the whole molecule. Whether a search finds such a form is partly chance, and can make similar precursors' binding differ by over 2 eV. The precursor's carbon has no sink in the model's main runs, so any that stays shuts the face, and limits the growth by assumption. A lack of deposition by the precursor alone, or a window's upper end, is therefore no sign that it's stable. In the other limit, if its carbon can also become graphite with no barrier, which may be too easy, the precursor alone first goes on depositing at 200 °C in rev-vdW-DF2. Only bare C atoms and chains become graphite, so any other fragments can jam the face, and delay that by over 100 K. Near or below the simulated amounts of B*, DFT's layers rebuild the face or react, so their saturation is unsure, and a real face may go on reacting.", "rev-vdW-DF2": 0.0, "r²SCAN+rVV10": 0.0, "optB88-vdW": 0.0, "RPBE": 0.0}, {"member": "CH3OH", "note": "In the model all sites are alike, and each fragment and top has the best place that was found, so on this face every site can act as the step's edge, and the terraces have no paths of their own. As the precursor lands, a ligand already lets go of much of its hold on the metal, so its binding includes that, and its first barriers aren't those of the whole molecule. Whether a search finds such a form is partly chance, and can make similar precursors' binding differ by over 2 eV. The precursor's carbon has no sink in the model's main runs, so any that stays shuts the face, and limits the growth by assumption. A lack of deposition by the precursor alone, or a window's upper end, is therefore no sign that it's stable. In the other limit, if its carbon can also become graphite with no barrier, which may be too easy, the precursor alone first goes on depositing at 200 °C in rev-vdW-DF2. Only bare C atoms and chains become graphite, so any other fragments can jam the face, and delay that by over 100 K.", "rev-vdW-DF2": 0.0, "r²SCAN+rVV10": 0.0, "optB88-vdW": 0.0, "RPBE": 0.0}, {"member": "H2", "note": "With shared crowding, 200 K. The precursor's own deposition leaves 0 K of rev-vdW-DF2's window if its carbon can also become graphite with no barrier. At 300 °C rev-vdW-DF2 favours solid C after Ir(acac)(CO)2, by 1.12 eV an atom. The model keeps such atoms on top, for another dose to remove, so a real film may be less pure, or that solid. In the model all sites are alike, and each fragment and top has the best place that was found, so on this face every site can act as the step's edge, and the terraces have no paths of their own. As the precursor lands, a ligand already lets go of much of its hold on the metal, so its binding includes that, and its first barriers aren't those of the whole molecule. Whether a search finds such a form is partly chance, and can make similar precursors' binding differ by over 2 eV. The precursor's carbon has no sink in the model's main runs, so any that stays shuts the face, and limits the growth by assumption. A lack of deposition by the precursor alone, or a window's upper end, is therefore no sign that it's stable. In the other limit, if its carbon can also become graphite with no barrier, which may be too easy, the precursor alone first goes on depositing at 200 °C in rev-vdW-DF2. Only bare C atoms and chains become graphite, so any other fragments can jam the face, and delay that by over 100 K.", "rev-vdW-DF2": 225.0, "r²SCAN+rVV10": 225.0, "RPBE": 325.0}, {"member": "H2O", "note": "With shared crowding, 0 K. The precursor's own deposition leaves 0 K of rev-vdW-DF2's window if its carbon can also become graphite with no barrier. At 300 °C rev-vdW-DF2 favours solid C after Ir(acac)(CO)2, by 1.12 eV an atom. The model keeps such atoms on top, for another dose to remove, so a real film may be less pure, or that solid. In the model all sites are alike, and each fragment and top has the best place that was found, so on this face every site can act as the step's edge, and the terraces have no paths of their own. As the precursor lands, a ligand already lets go of much of its hold on the metal, so its binding includes that, and its first barriers aren't those of the whole molecule. Whether a search finds such a form is partly chance, and can make similar precursors' binding differ by over 2 eV. The precursor's carbon has no sink in the model's main runs, so any that stays shuts the face, and limits the growth by assumption. A lack of deposition by the precursor alone, or a window's upper end, is therefore no sign that it's stable. In the other limit, if its carbon can also become graphite with no barrier, which may be too easy, the precursor alone first goes on depositing at 200 °C in rev-vdW-DF2. Only bare C atoms and chains become graphite, so any other fragments can jam the face, and delay that by over 100 K.", "rev-vdW-DF2": 225.0, "r²SCAN+rVV10": 175.0}, {"member": "HCOOH", "note": "With shared crowding, 25 K. The precursor's own deposition leaves 0 K of rev-vdW-DF2's window if its carbon can also become graphite with no barrier. At 375 °C rev-vdW-DF2 favours solid C after Ir(acac)(CO)2, by 1.12 eV an atom. The model keeps such atoms on top, for another dose to remove, so a real film may be less pure, or that solid. In the model all sites are alike, and each fragment and top has the best place that was found, so on this face every site can act as the step's edge, and the terraces have no paths of their own. As the precursor lands, a ligand already lets go of much of its hold on the metal, so its binding includes that, and its first barriers aren't those of the whole molecule. Whether a search finds such a form is partly chance, and can make similar precursors' binding differ by over 2 eV. The precursor's carbon has no sink in the model's main runs, so any that stays shuts the face, and limits the growth by assumption. A lack of deposition by the precursor alone, or a window's upper end, is therefore no sign that it's stable. In the other limit, if its carbon can also become graphite with no barrier, which may be too easy, the precursor alone first goes on depositing at 200 °C in rev-vdW-DF2. Only bare C atoms and chains become graphite, so any other fragments can jam the face, and delay that by over 100 K.", "rev-vdW-DF2": 100.0, "optB88-vdW": 0.0, "RPBE": 0.0}, {"member": "N2H4", "note": "The precursor's own deposition leaves 0 K of rev-vdW-DF2's window if its carbon can also become graphite with no barrier. At 375 °C rev-vdW-DF2 favours solid C after Ir(acac)(CO)2, by 1.12 eV an atom. The model keeps such atoms on top, for another dose to remove, so a real film may be less pure, or that solid. In the model all sites are alike, and each fragment and top has the best place that was found, so on this face every site can act as the step's edge, and the terraces have no paths of their own. As the precursor lands, a ligand already lets go of much of its hold on the metal, so its binding includes that, and its first barriers aren't those of the whole molecule. Whether a search finds such a form is partly chance, and can make similar precursors' binding differ by over 2 eV. The precursor's carbon has no sink in the model's main runs, so any that stays shuts the face, and limits the growth by assumption. A lack of deposition by the precursor alone, or a window's upper end, is therefore no sign that it's stable. In the other limit, if its carbon can also become graphite with no barrier, which may be too easy, the precursor alone first goes on depositing at 200 °C in rev-vdW-DF2. Only bare C atoms and chains become graphite, so any other fragments can jam the face, and delay that by over 100 K.", "rev-vdW-DF2": 100.0, "r²SCAN+rVV10": 50.0, "optB88-vdW": 0.0, "RPBE": 175.0}, {"member": "NH3", "note": "With shared crowding, 0 K. The precursor's own deposition leaves 0 K of rev-vdW-DF2's window if its carbon can also become graphite with no barrier. At 350 °C rev-vdW-DF2 favours solid C after Ir(acac)(CO)2, by 1.11 eV an atom. The model keeps such atoms on top, for another dose to remove, so a real film may be less pure, or that solid. In the model all sites are alike, and each fragment and top has the best place that was found, so on this face every site can act as the step's edge, and the terraces have no paths of their own. As the precursor lands, a ligand already lets go of much of its hold on the metal, so its binding includes that, and its first barriers aren't those of the whole molecule. Whether a search finds such a form is partly chance, and can make similar precursors' binding differ by over 2 eV. The precursor's carbon has no sink in the model's main runs, so any that stays shuts the face, and limits the growth by assumption. A lack of deposition by the precursor alone, or a window's upper end, is therefore no sign that it's stable. In the other limit, if its carbon can also become graphite with no barrier, which may be too easy, the precursor alone first goes on depositing at 200 °C in rev-vdW-DF2. Only bare C atoms and chains become graphite, so any other fragments can jam the face, and delay that by over 100 K.", "rev-vdW-DF2": 150.0, "RPBE": 100.0}, {"member": "O2", "note": "With shared crowding, 25 K. The precursor's own deposition leaves 0 K of rev-vdW-DF2's window if its carbon can also become graphite with no barrier. At 300 °C rev-vdW-DF2 favours solid C after Ir(acac)(CO)2, by 1.11 eV an atom; and IrO2 after O2, by 0.42 eV an atom. The model keeps such atoms on top, for another dose to remove, so a real film may be less pure, or that solid. In the model all sites are alike, and each fragment and top has the best place that was found, so on this face every site can act as the step's edge, and the terraces have no paths of their own. As the precursor lands, a ligand already lets go of much of its hold on the metal, so its binding includes that, and its first barriers aren't those of the whole molecule. Whether a search finds such a form is partly chance, and can make similar precursors' binding differ by over 2 eV. The precursor's carbon has no sink in the model's main runs, so any that stays shuts the face, and limits the growth by assumption. A lack of deposition by the precursor alone, or a window's upper end, is therefore no sign that it's stable. In the other limit, if its carbon can also become graphite with no barrier, which may be too easy, the precursor alone first goes on depositing at 200 °C in rev-vdW-DF2. Only bare C atoms and chains become graphite, so any other fragments can jam the face, and delay that by over 100 K. IrO2 or IrO3 leaves as fast as its vapour pressure in the model allows at 325 to 650 °C in rev-vdW-DF2; 500 to 650 °C in r²SCAN+rVV10; 325 to 650 °C in optB88-vdW. That rate is an upper bound, and the pressure can be several powers of ten off, so any etching, onset or end of growth there is unsure. Up to 400 °C the film is etched as IrO3 in only some functionals (400 °C in rev-vdW-DF2; 100 to 400 °C in RPBE), so that may be their error. At 100 °C that gas's vapour pressure is about 1e-16 Pa in rev-vdW-DF2, 1e-25 Pa in r²SCAN+rVV10, 1e-17 Pa in optB88-vdW and 1e3 Pa in RPBE. It's crowded by its footprint, a rough rule on which the growth can depend strongly.", "rev-vdW-DF2": 200.0, "r²SCAN+rVV10": 200.0, "optB88-vdW": 50.0, "RPBE": 0.0}, {"member": "O2 and then H2", "note": "With shared crowding, 175 K. The precursor's own deposition leaves 50 K of rev-vdW-DF2's window if its carbon can also become graphite with no barrier. At 275 °C rev-vdW-DF2 favours solid C after Ir(acac)(CO)2, by 1.14 eV an atom; and IrO2 after O2, by 0.44 eV an atom. The model keeps such atoms on top, for another dose to remove, so a real film may be less pure, or that solid. In the model all sites are alike, and each fragment and top has the best place that was found, so on this face every site can act as the step's edge, and the terraces have no paths of their own. As the precursor lands, a ligand already lets go of much of its hold on the metal, so its binding includes that, and its first barriers aren't those of the whole molecule. Whether a search finds such a form is partly chance, and can make similar precursors' binding differ by over 2 eV. The precursor's carbon has no sink in the model's main runs, so any that stays shuts the face, and limits the growth by assumption. A lack of deposition by the precursor alone, or a window's upper end, is therefore no sign that it's stable. In the other limit, if its carbon can also become graphite with no barrier, which may be too easy, the precursor alone first goes on depositing at 200 °C in rev-vdW-DF2. Only bare C atoms and chains become graphite, so any other fragments can jam the face, and delay that by over 100 K. IrO2 or IrO3 leaves as fast as its vapour pressure in the model allows at 325 to 650 °C in rev-vdW-DF2; 500 to 650 °C in r²SCAN+rVV10; 325 to 650 °C in optB88-vdW. That rate is an upper bound, and the pressure can be several powers of ten off, so any etching, onset or end of growth there is unsure. At 100 °C that gas's vapour pressure is about 1e-16 Pa in rev-vdW-DF2, 1e-25 Pa in r²SCAN+rVV10, 1e-17 Pa in optB88-vdW and 1e3 Pa in RPBE.", "rev-vdW-DF2": 250.0, "r²SCAN+rVV10": 300.0, "RPBE": 50.0}, {"member": "O3", "note": "With shared crowding, 25 K. The precursor's own deposition leaves 0 K of rev-vdW-DF2's window if its carbon can also become graphite with no barrier. At 300 °C rev-vdW-DF2 favours solid C after Ir(acac)(CO)2, by 1.11 eV an atom; and IrO2 after O3, by 1.06 eV an atom. The model keeps such atoms on top, for another dose to remove, so a real film may be less pure, or that solid. In the model all sites are alike, and each fragment and top has the best place that was found, so on this face every site can act as the step's edge, and the terraces have no paths of their own. As the precursor lands, a ligand already lets go of much of its hold on the metal, so its binding includes that, and its first barriers aren't those of the whole molecule. Whether a search finds such a form is partly chance, and can make similar precursors' binding differ by over 2 eV. The precursor's carbon has no sink in the model's main runs, so any that stays shuts the face, and limits the growth by assumption. A lack of deposition by the precursor alone, or a window's upper end, is therefore no sign that it's stable. In the other limit, if its carbon can also become graphite with no barrier, which may be too easy, the precursor alone first goes on depositing at 200 °C in rev-vdW-DF2. Only bare C atoms and chains become graphite, so any other fragments can jam the face, and delay that by over 100 K. IrO2 or IrO3 leaves as fast as its vapour pressure in the model allows at 325 and 400 to 650 °C in rev-vdW-DF2; 500 to 650 °C in r²SCAN+rVV10; 325 to 650 °C in optB88-vdW; 75 °C in RPBE. That rate is an upper bound, and the pressure can be several powers of ten off, so any etching, onset or end of growth there is unsure. Up to 400 °C the film is etched as IrO3 in only some functionals (400 °C in rev-vdW-DF2; 50 to 400 °C in RPBE), so that may be their error. At 50 °C that gas's vapour pressure is about 1e-21 Pa in rev-vdW-DF2, 1e-30 Pa in r²SCAN+rVV10, 1e-22 Pa in optB88-vdW and 1e2 Pa in RPBE. In rev-vdW-DF2 at 50 to 100 and 150 to 475 °C the cycles leave over 1.5 units of adsorbed oxide on each nm². It's crowded by its footprint, a rough rule on which the growth can depend strongly.", "rev-vdW-DF2": 200.0, "r²SCAN+rVV10": 225.0, "optB88-vdW": 50.0, "RPBE": 0.0}, {"member": "O3 and then H2", "note": "With shared crowding, 200 K. The precursor's own deposition leaves 50 K of rev-vdW-DF2's window if its carbon can also become graphite with no barrier. At 275 °C rev-vdW-DF2 favours solid C after Ir(acac)(CO)2, by 1.14 eV an atom; and IrO2 after O3, by 1.11 eV an atom. The model keeps such atoms on top, for another dose to remove, so a real film may be less pure, or that solid. In the model all sites are alike, and each fragment and top has the best place that was found, so on this face every site can act as the step's edge, and the terraces have no paths of their own. As the precursor lands, a ligand already lets go of much of its hold on the metal, so its binding includes that, and its first barriers aren't those of the whole molecule. Whether a search finds such a form is partly chance, and can make similar precursors' binding differ by over 2 eV. The precursor's carbon has no sink in the model's main runs, so any that stays shuts the face, and limits the growth by assumption. A lack of deposition by the precursor alone, or a window's upper end, is therefore no sign that it's stable. In the other limit, if its carbon can also become graphite with no barrier, which may be too easy, the precursor alone first goes on depositing at 200 °C in rev-vdW-DF2. Only bare C atoms and chains become graphite, so any other fragments can jam the face, and delay that by over 100 K. IrO2 or IrO3 leaves as fast as its vapour pressure in the model allows at 325 and 400 to 650 °C in rev-vdW-DF2; 500 to 650 °C in r²SCAN+rVV10; 325 to 650 °C in optB88-vdW; 75 °C in RPBE. That rate is an upper bound, and the pressure can be several powers of ten off, so any etching, onset or end of growth there is unsure. Up to 400 °C the film is etched as IrO3 in only some functionals (400 °C in rev-vdW-DF2; 50 to 400 °C in RPBE), so that may be their error. At 50 °C that gas's vapour pressure is about 1e-21 Pa in rev-vdW-DF2, 1e-30 Pa in r²SCAN+rVV10, 1e-22 Pa in optB88-vdW and 1e2 Pa in RPBE.", "rev-vdW-DF2": 250.0, "r²SCAN+rVV10": 275.0, "RPBE": 0.0}, {"member": "Si2H6", "note": "In the model all sites are alike, and each fragment and top has the best place that was found, so on this face every site can act as the step's edge, and the terraces have no paths of their own. As the precursor lands, a ligand already lets go of much of its hold on the metal, so its binding includes that, and its first barriers aren't those of the whole molecule. Whether a search finds such a form is partly chance, and can make similar precursors' binding differ by over 2 eV. The precursor's carbon has no sink in the model's main runs, so any that stays shuts the face, and limits the growth by assumption. A lack of deposition by the precursor alone, or a window's upper end, is therefore no sign that it's stable. In the other limit, if its carbon can also become graphite with no barrier, which may be too easy, the precursor alone first goes on depositing at 200 °C in rev-vdW-DF2. Only bare C atoms and chains become graphite, so any other fragments can jam the face, and delay that by over 100 K.", "rev-vdW-DF2": 0.0, "r²SCAN+rVV10": 0.0, "optB88-vdW": 0.0, "RPBE": 0.0}, {"member": "SiH4", "note": "In the model all sites are alike, and each fragment and top has the best place that was found, so on this face every site can act as the step's edge, and the terraces have no paths of their own. As the precursor lands, a ligand already lets go of much of its hold on the metal, so its binding includes that, and its first barriers aren't those of the whole molecule. Whether a search finds such a form is partly chance, and can make similar precursors' binding differ by over 2 eV. The precursor's carbon has no sink in the model's main runs, so any that stays shuts the face, and limits the growth by assumption. A lack of deposition by the precursor alone, or a window's upper end, is therefore no sign that it's stable. In the other limit, if its carbon can also become graphite with no barrier, which may be too easy, the precursor alone first goes on depositing at 200 °C in rev-vdW-DF2. Only bare C atoms and chains become graphite, so any other fragments can jam the face, and delay that by over 100 K.", "rev-vdW-DF2": 0.0, "r²SCAN+rVV10": 0.0, "optB88-vdW": 0.0, "RPBE": 0.0}]}]}